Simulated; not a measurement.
{"formula": "Ba2PuS6", "space_group": "P4_2/nmc", "property": "Bader charges", "method": {"name": "r²SCAN+rVV10, with Bader's analysis of the density", "program": "our DFT code", "known_error": "In our tests on over 100 crystals, our DFT code's and VASP's mean charges of an element differed by 0.01 e in the median, and by about 0.3 e at most, in perchlorates, where our DFT code's match a calculation with all the electrons."}, "notes": ["Sites are numbered by element in the order of the structure's list, and are given only where an element's atoms differ by 0.05 e or more.", "A Bader charge is not an oxidation state: in a salt it's usually smaller, and in an alloy it also counts how the atoms share the space.", "Our own script averages the atoms' charges, and gives any maximum of the density on a bond between two like atoms of a non-metal or metalloid to those atoms.", "The values leave out spin–orbit coupling.", "The remaining notes are on the crystal's structure and ground state.", "A partly filled 5f shell has several states in r²SCAN, and a calculation can end in one that is up to 0.1 eV per atom above the lowest, with another gap and another ranking of the magnetic orders.", "r²SCAN puts the filled 5f levels of plutonium too high and the empty ones too low, so the real gap may be much wider than r²SCAN's.", "With spin–orbit coupling a gap in r²SCAN+rVV10 is usually too narrow, so it needn't be nearer the real one than the gap without.", "r²SCAN+rVV10 can choose the wrong magnetic order, or give one to a crystal that really has none."], "caution": "The crystal's structure or ground state is in some doubt; see the notes after the results.", "structure": {"origin_choice": 2, "cell": {"a": 5.425, "c": 15.689}, "sites": [["Ba", "4c", 0.75, 0.25, 0.1171], ["Pu", "2a", 0.75, 0.25, 0.75], ["S", "4d", 0.25, 0.25, 0.2286], ["S", "8g", 0.25, 0.5594, 0.4166]], "relaxed_in": "r²SCAN+rVV10", "starting_structure": "a guess, made by putting other elements into another crystal's structure, and relaxing or resizing it with learned potentials"}, "values": {"mean_charges_e": {"Ba": 1.5, "Pu": 1.94, "S": -0.82}, "charges_of_unlike_sites_e": {"S1": -1.2, "S2": -0.64}, "mean_basin_volumes_Å3": {"Ba": 26.0, "Pu": 17.8, "S": 26.8}}, "ground_state": {"method": "r²SCAN+rVV10", "program": "our DFT code", "energy_above_hull_meV_per_atom": 0, "magnetic_order": "antiferromagnetic"}, "notes_on_the_results": {"notes": ["The remaining notes are on the crystal's structure and ground state.", "The ground state's moments on plutonium are the spins alone, without the orbital moments that spin–orbit coupling brings. The real moments on plutonium, and their order, may be quite different, or they may vanish.", "In its magnetic order, a distortion strains the crystal by up to 0.7% and shifts atoms by up to 0.03 Å, which is averaged out in the structure that is given.", "The ground state's band edges weren't searched for again with spin–orbit coupling, so its gap with that may be too wide."]}, "run_times": {"this_property": ["Our DFT code, r²SCAN+rVV10 single point with Bader charges (36 atoms, 48 k-points, spin-polarised): 74 s on 16 vCPUs (AMD EPYC)."]}}